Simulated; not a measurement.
{"formula": "Y2AgO4", "space_group": "I4/mmm", "property": "magnetic ground state among collinear orders", "method": {"name": "r²SCAN", "program": "dft", "known_error": "On oxides and halides that come out as metals without a U in our tests, it told rightly whether a magnet has a net moment or is an antiferromagnet in 25 of 44, and gave moments to 32 of 38 that have no magnetic order. Its competing phases and elements may have used one too. Put on one zero, their energies agreed within 0.13 meV per atom in nine of ten, but about one magnetic run in fifty ended in another state."}, "caution": "Some of these results are doubtful; see the notes after them.", "structure": {"cell": {"a": 4.021, "c": 11.5}, "sites": [["Y", "4e", 0, 0, 0.345], ["Ag", "2a", 0, 0, 0], ["O", "4c", 0, 0.5, 0], ["O", "4d", 0, 0.5, 0.25]], "relaxed_in": "r²SCAN", "starting_structure": "a guess, made by putting other elements into a known structure and scaling its cell"}, "values": {"magnetic_order": "none", "kind_of_order_is_decided_in_this_method": true, "net_moment_μB_per_formula_unit": 0.0}, "ground_state": {"method": "r²SCAN", "program": "dft", "energy_above_hull_meV_per_atom": 121}, "notes_on_the_results": {"notes": ["No lower state came from starting with parallel or opposed spins. The relaxation ended with a net 0.10 μB in its cell of 7 atoms, which counts as only a trace, so the final run had no spin.", "By the formula's charges, there are holes on its Ag or its anions, which r²SCAN may spread too far. So the real crystal may have moments or a gap, as most other salts with such holes do in our calculations."]}}